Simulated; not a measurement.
{"property": "nucleation of a metal on a surface: a small cluster, flat against heaped", "metal": "Cu", "atoms": 4, "substrate": "Mo(110), with half a layer of O in threefold hollows (2×1)", "series": ["Cu clusters on Mo(110), with half a layer of O in threefold hollows (2×1), by the number of atoms", "Clusters of 4 atoms on Mo(110), with half a layer of O in threefold hollows (2×1), by the metal", "Clusters of 4 Cu atoms, by the substrate"], "slab": "The slab was cut from the bulk crystal, with 4 atomic layers. The lowest 2 are held at the bulk's places. Its cell has 72 atoms. The pattern of O is borrowed from W(110).", "method": "Plane-wave PAW DFT, with a dipole correction, a 3×3 k-mesh and 0.15 eV of Gaussian smearing, from which the energies are extrapolated to none. r²SCAN+rVV10 (cutoff 570 eV) chose the structures. RPBE (510 eV) and PBEsol (510 eV) relaxed those again wherever they give a value, with no wider search. All are on r²SCAN+rVV10's lattice. In the DFT code each final energy had a search for lower electronic states with collinear spins, which doesn't try every magnetic order. There is no spin–orbit, zero-point or thermal term, and no vibrations were calculated. The free atom is in each method's lowest state, which needn't be the real atom's.", "search": "The learned potentials PET-MAD-S v1.6.0 and PET-OMat-S v1.0.0 (with D3) and a third one relaxed 450 random, grown and altered starts, and any that split or came within 4.3 Å of its periodic image was dropped. r²SCAN+rVV10 at 450 eV on a 2×2 k-mesh shifted off Γ began to relax 16 of their low structures, and went on with 7, of which 3 had the full settings. A potential also chose some of the relaxations' steps, but every structure here ends on DFT's own forces (at most 0.06 eV/Å, or 0.08 in the other relaxed methods).", "definitions": "A cluster is heaped if an atom sits on top of others, or stands over 1.2 Å above one and clearly further from the slab, so an upright one counts. Any other is called flat, and can be tilted, puckered or even three-dimensional. Either may be a saddle. One under which a bond of the slab has parted counts apart, as reacted. Reactions, alloying and defects weren't searched for. But for their difference, the energies are of the lower of flat and heaped, and a positive binding is a gain.", "known_errors": "This method missed our own marks against measurements. In r²SCAN+rVV10, dimers' binding on metals had a median error of 47% (0.09 eV; always guessing the measured median gives 34%), too strong in 6 of 14, with the right sign in 10 of 11 changes over 0.1 eV. Lone atoms' binding, nearly all on metals, had a median error of 26% (0.53 eV; always guessing the measured median gives 15%), too strong in 21 of 26, with the right sign in 48 of 62 changes over 0.1 eV. Whether the flat cluster of six is the lower gave the observed wetting in 50 of 59 pairs, and wrongly said 'wets' in 9 and 'does not wet' in 0, while guessing that metals alone are wetted gets 50. No nitride, silica or passivated face was among these. A search of twice the effort from another seed, on 25 random pairs of this sort, ended over 0.1 eV lower for 8 of 129 structures and as much higher for 1 (by at most 1.2 eV, or 11% of that one's binding against free atoms). It found 6 forms that the first hadn't, and missed 3. With a denser mesh (and a metal one layer thicker) or a wider sheet, the binding per atom of 12 clusters of four against free atoms moved by at most 0.09 eV (2%). Heaped less flat moved by at most 0.11 eV (10% of its mean size), but for one case whose new search missed the lowest heap, by 2.0 eV.", "doubts": ["Some of these results are doubtful; see the notes after them."], "energies_eV": {"heaped less flat, for the whole cluster (positive if flat is lower)": {"r²SCAN+rVV10": 0.62, "RPBE": 0.21, "PBEsol": 0.61}, "binding per atom, against lone adatoms": {"r²SCAN+rVV10": 0.3, "RPBE": 0.17, "PBEsol": 0.25}, "binding of the last atom, against a lone adatom": {"r²SCAN+rVV10": 0.36, "RPBE": 0.01, "PBEsol": 0.18}, "energy per atom over the bulk metal": {"r²SCAN+rVV10": 0.83, "RPBE": 0.72, "PBEsol": 0.81}, "binding per atom, against free atoms": {"r²SCAN+rVV10": 3.31, "RPBE": 2.31, "PBEsol": 3.26}, "binding against two clusters, of 2 and 2 atoms": {"r²SCAN+rVV10": 0.41, "RPBE": 0.05, "PBEsol": 0.22}}, "agreement_on_the_sign": {"heaped less flat, for the whole cluster (positive if flat is lower)": "all 3 methods agree", "binding per atom, against lone adatoms": "all 3 methods agree"}, "structures_in_r²SCAN+rVV10": {"surface_cell_ang": [[10.89, 0.0], [-3.63, 10.27]], "flat": {"shape": "planar", "raised_atoms": 0, "distances_between_neighbours_ang": [2.27, 2.42, 2.45, 2.59], "each_atom's_nearest_in_the_slab_ang": ["Mo 2.58, Mo 2.61, Mo 2.63, O 2.79", "O 2.04", "O 2.34, Mo 2.52, Mo 2.67", "O 1.96"], "heights_over_the_clean_slab's_highest_atom_but_H_ang": [0.82, 1.0, 0.84, 1.2], "largest_move_of_a_slab_atom_but_H_ang": 0.27, "bader_charge_e": 0.36, "atoms'_Hirshfeld_moments_muB": [0.0, 0.0, 0.0, 0.0], "moment_of_the_cell_muB": 0.0, "work_function_eV": 4.45, "binding_within_the_cluster_lifted_off_and_frozen_eV": 6.01, "binding_of_that_frozen_cluster_to_the_slab_eV": 7.22, "distance_to_its_periodic_image_ang": 6.0, "atoms_from_its_middle_ang": ["Cu -0.91 2.42 -0.15", "Cu -0.85 0.00 0.04", "Cu 0.35 -2.29 -0.12", "Cu 1.41 -0.12 0.23"], "nearest_slab_atoms_ang": ["O 3.04 -0.34 -0.83", "O -2.59 -0.51 -0.88", "O -1.71 -3.07 -0.94", "Mo 1.42 -1.22 -2.13", "Mo -0.40 3.95 -2.16", "Mo -2.14 1.17 -2.08", "Mo -1.23 -1.40 -2.14", "Mo 0.51 1.28 -2.05", "O 2.04 2.16 -0.91", "Mo -0.29 -3.98 -2.09", "O -3.57 2.10 -0.94", "Mo -2.97 3.75 -2.04", "O 1.07 4.73 -0.95", "Mo 2.31 -3.83 -2.05", "Mo 3.36 1.22 -2.13"]}, "heaped": {"shape": "three-dimensional", "raised_atoms": 1, "distances_between_neighbours_ang": [2.32, 2.32, 2.37, 2.4, 2.43, 2.64], "each_atom's_nearest_in_the_slab_ang": ["O 2.09", "O 3.87", "O 1.90", "O 2.39, Mo 2.58, Mo 2.62"], "heights_over_the_clean_slab's_highest_atom_but_H_ang": [0.94, 2.87, 1.31, 0.85], "largest_move_of_a_slab_atom_but_H_ang": 0.26, "bader_charge_e": 0.46, "atoms'_Hirshfeld_moments_muB": [0.0, 0.0, 0.0, 0.0], "moment_of_the_cell_muB": 0.0, "work_function_eV": 4.32, "binding_within_the_cluster_lifted_off_and_frozen_eV": 5.98, "binding_of_that_frozen_cluster_to_the_slab_eV": 6.63, "distance_to_its_periodic_image_ang": 8.3, "atoms_from_its_middle_ang": ["Cu -1.05 0.95 -0.55", "Cu -0.26 -0.19 1.38", "Cu 1.22 0.67 -0.19", "Cu 0.09 -1.43 -0.64"], "nearest_slab_atoms_ang": ["O 2.71 0.63 -1.36", "O -2.90 0.51 -1.41", "O -2.06 -2.08 -1.47", "Mo 1.08 -0.23 -2.69", "Mo -1.56 -0.44 -2.68", "Mo -0.63 -3.01 -2.61", "Mo 0.19 2.25 -2.60", "Mo -2.40 2.17 -2.59", "O 1.65 3.13 -1.45", "Mo 1.97 -2.85 -2.59"]}}, "lone_adatom": {"binding_against_the_free_atom_eV": {"r²SCAN+rVV10": 3.0, "RPBE": 2.15, "PBEsol": 3.01}, "in_r²SCAN+rVV10": {"each_atom's_nearest_in_the_slab_ang": ["Mo 2.54, Mo 2.57, Mo 2.65, O 2.75"], "heights_over_the_clean_slab's_highest_atom_but_H_ang": [0.79], "largest_move_of_a_slab_atom_but_H_ang": 0.07, "bader_charge_e": -0.01, "atoms'_Hirshfeld_moments_muB": [0.0], "moment_of_the_cell_muB": 0.0, "work_function_eV": 4.8}}, "free_atom's_unpaired_electrons": {"r²SCAN+rVV10": 1.0, "RPBE": 1.0, "PBEsol": 1.0}, "bulk_metal_cohesive_energy_eV": {"r²SCAN+rVV10": 4.14, "RPBE": 3.04, "PBEsol": 4.08}, "clean_slab_in_r²SCAN+rVV10": {"work_function_eV": 5.16}, "other_runs": "Those of the lone adatom, the clean slab and the other references are in this pair's record of two atoms, and each smaller cluster's in its own.", "notes_on_the_results": {"doubts": ["With 4 Cu a learned potential gave a lower structure that came too near its periodic image, such as an endless chain, so a larger cell may hold a lower and longer shape.", "With 2 Cu a reacted structure lies lower in r²SCAN+rVV10, so the intact ones that the energies use are only metastable."]}, "run_times": ["relaxations with a learned potential, and not DFT, 5 runs (76 atoms): 1 to 20 s each on one shared H100.", "search for a cluster's structures on the learned potential PET-MAD-S v1.6.0 (76 atoms): 285 s on 8 vCPUs (AMD EPYC).", "search for a cluster's structures on the learned potential PET-OMat-S v1.0.0 (76 atoms): 596 s on 8 vCPUs (Intel Xeon).", "r²SCAN+rVV10 points of a first look at a cluster, in the DFT code, 8 runs (76 atoms): 93 to 349 s each on 8 vCPUs (AMD EPYC, Intel Xeon).", "r²SCAN+rVV10 points of a first look at a cluster (first steps chosen on PET-MAD-S v1.6.0, corrected to them), in the DFT code, 3 runs (76 atoms): 84 to 130 s each on 8 vCPUs (AMD EPYC).", "r²SCAN+rVV10 points of a first look at a cluster (first steps chosen on PET-OMat-S v1.0.0, corrected to them), in the DFT code, 5 runs (76 atoms): 81 to 191 s each on 8 vCPUs (AMD EPYC, Intel Xeon).", "r²SCAN+rVV10 points that relax a cluster, in the DFT code, 3 runs (76 atoms): 141 to 450 s each on 8 vCPUs (AMD EPYC, Intel Xeon).", "r²SCAN+rVV10 points that relax a cluster (first steps chosen on PET-OMat-S v1.0.0, corrected to them), in the DFT code (76 atoms): 885 s on 8 vCPUs (Intel Xeon).", "r²SCAN+rVV10 points that relax a cluster, with the search for lower states (first steps chosen on PET-MAD-S v1.6.0, corrected to them), in the DFT code, 2 runs (76 atoms): 1,426 to 1,573 s each on 16 vCPUs (AMD EPYC, Intel Xeon).", "r²SCAN+rVV10 points that relax a cluster, with the search for lower states, in the DFT code (76 atoms): 1,428 s on 16 vCPUs (Intel Xeon).", "RPBE points that relax a cluster, with the search for lower states (first steps chosen on PET-MAD-S v1.6.0, corrected to them), in the DFT code, 2 runs (76 atoms): 524 to 946 s each on 16 vCPUs (AMD EPYC, AMD EPYC 9755).", "PBEsol points that relax a cluster, with the search for lower states (first steps chosen on PET-MAD-S v1.6.0, corrected to them), in the DFT code, 2 runs (76 atoms): 453 to 1,168 s each on 16 vCPUs (AMD EPYC, Intel Xeon).", "r²SCAN+rVV10 single points of a cluster lifted off its slab, with the search for lower states, in the DFT code, 2 runs (4 atoms): 109 to 126 s each on 8 vCPUs (AMD EPYC, AMD EPYC 9755)."]}